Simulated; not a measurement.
{"formula": "K2Cu(SeO3)2", "space_group": "C2/m", "property": "magnetic ground state among collinear orders", "method": {"name": "r²SCAN", "program": "dft", "known_error": "On insulators without a U in our tests, it told rightly whether a magnet has a net moment or is an antiferromagnet in 124 of 135, missed measured ordered moments by 0.4 μB on average, and gave an order to 9 of 22 that really have none. Its competing phases and elements may have used any of our builds. Put on one zero, their energies agreed within 0.13 meV per atom in nine of ten, but about one magnetic run in fifty ended in another state."}, "notes": ["The moments are spins alone, and a site's is that within a sphere whose radius is about 0.4 of its atom's shortest bond.", "A label such as O2 counts that element's sites, in the structure's order."], "caution": "Some of these results are doubtful; see the notes after them.", "values": {"magnetic_order": "antiferromagnetic", "kind_of_order_is_decided_in_this_method": true, "net_moment_μB_per_formula_unit": 0.0, "site_moments_μB": {"Cu": [0.67, -0.67], "O2": [0.06, -0.06]}, "list_of_orders": [{"order": "the ground state's order (spins opposed in all of the Cu–Cu pairs at 5.35 Å, half at 5.68 Å and all at 6.84 Å)", "energy_meV_per_magnetic_atom": -14.9}, {"order": "spins opposed in all of the Cu–Cu pairs at 5.35 Å, half at 5.68 Å and none at 6.84 Å", "energy_meV_per_magnetic_atom": -14.9}, {"order": "parallel spins", "energy_meV_per_magnetic_atom": 0}, {"order": "spins opposed in none of the Cu–Cu pairs at 5.35 Å, none at 5.68 Å and all at 6.84 Å", "energy_meV_per_magnetic_atom": 0.0}]}, "structure": {"cell": {"a": 10.027, "b": 5.349, "c": 6.844, "beta": 114.72}, "sites": [["K", "4i", 0.1849, 0, 0.5799], ["Cu", "2a", 0, 0, 0], ["Se", "4i", 0.3772, 0, 0.1138], ["O", "4i", 0.2877, 0, 0.2717], ["O", "8j", -0.0049, 0.2501, 0.2092]], "relaxed_in": "r²SCAN", "starting_structure": "a guess, made by putting other elements into another crystal's structure, and relaxing or resizing it with learned potentials"}, "ground_state": {"method": "r²SCAN", "program": "dft", "energy_above_hull_meV_per_atom": 0}, "notes_on_the_results": {"notes": ["By their coarse meshes of k-points, the list's energies can be several meV off.", "Spins are opposed in all of the Cu–Cu pairs at 5.35 Å and in half at 5.68 Å. The spins form alternating (1 1 −1) layers, 4.1 Å apart.", "This is the lowest state found from seven collinear starts. The list's distances and energies, per Cu, are from rougher runs with fewer k-points, on the structure relaxed from parallel spins. With the full k-points, and relaxed only where that promised a gain, this state lies 14.9 meV per Cu below parallel spins. Relaxing this order promised next to no gain, so its structure is the one to which the parallel start relaxed. The list leaves out further states, from +1.4 up.", "Without a U, the gap in r²SCAN of a compound with moments on an open d shell can be several times too narrow."]}}